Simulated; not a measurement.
{"formula": "La5InSn2", "space_group": "I4/mcm", "property": "plasma frequency and Fermi velocity", "method": {"name": "r²SCAN", "program": "The DFT code and BoltzTraP2 26.3.1", "known_error": "In our tests on 28 metals, its plasma frequencies missed the measured ones by 13% in the median and were mostly too high, most of all in the magnets Fe and FeSn, at 1.7 and 2.6 times the measured."}, "notes": ["BoltzTraP2 interpolated the bands from 707 irreducible k-points. The sums over the Fermi surface are at 300 K, without spin–orbit coupling. The plasma frequency is Drude's, unscreened. All electrons are taken to have one mean free path λ, which isn't calculated. Correlations that make electrons heavier are left out.", "These are the figures of the magnetic order that is given, and can change much with that order.", "The remaining notes are on the crystal's structure and ground state.", "r²SCAN can give a metal moments that are too large, or that the real one lacks, and can choose the wrong order."], "caution": "The crystal's structure or ground state is in some doubt; see the notes after the results.", "values": {"plasma_frequency_eV": 1.79, "rms_fermi_velocity_1e5_m_per_s": 2.62, "resistivity_times_mean_free_path_1e-16_ohm_m2": 45.8, "lowest_plasma_frequency_eV": 1.43, "highest_plasma_frequency_eV": 2.35, "resistivity_times_mean_free_path_along_best_axis_1e-16_ohm_m2": 29.5, "resistivity_times_mean_free_path_along_worst_axis_1e-16_ohm_m2": 63.4, "spin_polarisation_of_current_percent": 19}, "structure": {"cell": {"a": 12.853, "c": 6.41}, "sites": [["La", "4b", 0, 0.5, 0.25], ["La", "16k", 0.0864, 0.2191, 0], ["In", "4a", 0, 0, 0.25], ["Sn", "8h", 0.1598, 0.6598, 0]], "relaxed_in": "r²SCAN", "starting_structure": "a guess, made by putting other elements into another crystal's structure, and relaxing or resizing it with learned potentials"}, "ground_state": {"method": "r²SCAN", "program": "dft", "energy_above_hull_meV_per_atom": 0, "magnetic_order": "ferromagnetic", "kind_of_order_is_decided_in_this_method": false}, "notes_on_the_results": {"notes": ["The plasma frequency is 1.43 eV in the ab plane and 2.35 along c, with a root mean square of 1.79.", "The resistivity times λ is 63.4 × 10⁻¹⁶ Ω m² in the ab plane and 29.5 along c, with a harmonic mean of 45.8.", "The mean plasma frequency is 1.38 eV for the majority spin and 1.14 eV for the minority spin, which add in squares. In these sums the two spins have 0.38 and 0.20 states per eV and atom, with root-mean-square velocities of 2.51 and 2.83 × 10⁵ m/s. With one relaxation time, the current's spin polarisation is 19%, in favour of the majority spin.", "The remaining notes are on the crystal's structure and ground state.", "Learned potentials relaxed some other structures of this formula and put them higher, and DFT didn't calculate them, so one may still be lower.", "The magnetic order is undecided, since the lowest states are too close to rank with confidence."]}, "run_times": {"this_property": ["r²SCAN single point with band energies, 10 runs (16 atoms, 160 k-points, spin-polarised): from 60 s (bands at 26 k-points) to 3.1 min (bands at 320 k-points) on 16 vCPUs (AMD EPYC), summing to 23 min.", "BoltzTraP2, band interpolation and Boltzmann transport, 5 runs (16 atoms): from 3 s (22 bands, 48 irreducible k-points) to 10 s (23 bands, 707 irreducible k-points) on 4 vCPUs (AMD EPYC), summing to 25 s.", "Together these used 6.1 vCPU-hours."]}}